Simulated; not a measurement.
{"title": "Ordered monolayers of R–SO₃H (R = octadecyl) on bare Cu₂O(111)", "method": "Plane-wave PAW DFT in VASP 6.6.1, at 0 K with no vibrations. rev-vdW-DF2 relaxed the structures, and r²SCAN+rVV10, optB88-vdW and BEEF-vdW are single points on those. The three vdW-DFs use VASP's recommended PAW datasets at 500 eV, and r²SCAN+rVV10 harder ones at 600 eV. The single points have real-space projectors, a dipole correction and on a metal a finer mesh of k-points than the relaxations. Smearing is Gaussian, of 0.15 eV on a metal and otherwise 0.03, and energies are extrapolated to none. At each density, rigid molecules with extended chains were packed from random starts, the learned potential PET-MAD-S with D3 relaxed and varied the best of those, and DFT relaxed the lowest few. The free molecule is the lowest of up to four conformers, with its chain extended. A second search on the potential began from the lowest arrangements of the heads and their protons that it had found with ethyl tails.", "known_errors": "This kind of calculation missed our marks against measured monolayers, each of which was compared at its measured density, or else at the one with the lowest energy per molecule. For 33 layers the change of work function was off by 0.5 to 0.6 eV (69 to 87%, by the functional), mostly too negative, which is about as poor as guessing one value. Only 8 of those were measured from a clean face, and there rev-vdW-DF2 was off by 0.4 eV (56%). The tilts of 22 were off by 23° (109%), mostly too large. The thicknesses of 13 were off by 18%, and the densities of 18 by 19%, both mostly too small. The energies are unchecked. A second, harder search of 55 random layers found a packing over 0.1 eV lower for 3 of them, by up to 0.3 eV (16%). It moved their changes of work function, which depend strongly on the packing, by about 0.14 eV (12%) on average, and by up to 1.6 eV. Finer k-points moved 16 layers' energies by at most 0.02 eV (0.3% on average). The layer is a perfect crystal with at most three molecules in its cell, on a flat face. So small a cell can space the heads unevenly, which overstates a layer's crowding. A real layer has disordered chains, domains and pinholes, and may rebuild the face, as thiolates do on Cu, Ag and Au by binding adatoms. The search started from the stated form of the head, with acidic protons free to move, so another form may be lower. No barrier to forming the layer, or to its falling apart, was calculated. The energies leave out the entropy that a gas loses on binding, and any solvent, so they don't by themselves say which density forms. ", "face": {"name": "bare Cu₂O(111)", "made": "The slab was cut from the bulk crystal, with 4 trilayers, of which the lowest 2 are held. Its back is bare and relaxed. It keeps the lattice constants of r²SCAN+rVV10, and was relaxed again in each layer's own cell.", "reference": "In some cells the clean face takes another form, which in rev-vdW-DF2 lowers its energy by 0.13 eV per nm², and changes its work function by -0.13 eV. The energies and changes of work function all count from that form, whose gain per area and vacuum level are from runs in one such cell.", "caveat": "This is the stoichiometric face, whose singly bonded Cu have sunk sideways, 1.6 Å from their sites, and move easily. A face without them may be more stable, and wasn't tried."}, "molecule": {"formula": "C₁₈H₃₈O₃S", "smiles": "OS(=O)(=O)CCCCCCCCCCCCCCCCCC", "R": "octadecyl"}, "equation": "R–SO₃H → RSO₃* + H*", "notation": "* marks what is on the face, and a negative energy is downhill from the clean face and the gas. The H* is on one of the face's anions. A tilt is from the face's normal, and the thickness runs from the clean face's highest atom to each molecule's highest, both other than H, and is averaged over the cell's molecules. The change of work function is that of the vacuum level over the face, against that under the slab. It leaves out band bending.", "layers": [{"molecules_per_nm²": 4.84, "area_per_molecule_Å²": 20.7, "molecules_in_the_cell": 3, "k_points": "2×3", "energy_of_the_equation_per_molecule_eV": {"rev-vdW-DF2": -2.99, "r²SCAN+rVV10": -3.2, "optB88-vdW": -3.77, "BEEF-vdW": -2.39}, "energy_per_area_in_rev-vdW-DF2_eV_per_nm²": -14.5, "change_of_work_function_eV": {"rev-vdW-DF2": -1.43, "r²SCAN+rVV10": -1.45, "optB88-vdW": -1.43, "BEEF-vdW": -1.29}, "tilt_of_each_tail_degrees": [32, 32, 32], "thickness_Å": 22.2, "gauche_bonds_within_the_cell's_tails": 0, "each_molecule's_bonds_to_the_face_Å": ["O–Cu 1.91", "O–Cu 1.87", "none"], "packings_relaxed_with_the_potential": 476, "DFT's_other_packings_above_it_eV_per_molecule": [0.05, 0.06], "notes_on_the_results": {"doubts": ["Not every molecule has a bond to the face, going by distances.", "Protons moved as it relaxed. In each cell the molecules have given 2 to the face, where by the equation they give 3. The values are of the relaxed structure.", "One of the face's Cu has moved by 0.8 Å under the layer, and the values include that change of the face."]}}, {"molecules_per_nm²": 3.23, "area_per_molecule_Å²": 31.0, "molecules_in_the_cell": 1, "k_points": "3×3", "energy_of_the_equation_per_molecule_eV": {"rev-vdW-DF2": -3.4, "r²SCAN+rVV10": -3.58, "optB88-vdW": -4.13, "BEEF-vdW": -3.05}, "energy_per_area_in_rev-vdW-DF2_eV_per_nm²": -11.0, "change_of_work_function_eV": {"rev-vdW-DF2": -0.77, "r²SCAN+rVV10": -0.76, "optB88-vdW": -0.76, "BEEF-vdW": -0.62}, "tilt_of_each_tail_degrees": [53], "thickness_Å": 16.2, "gauche_bonds_within_the_cell's_tails": 0, "each_molecule's_bonds_to_the_face_Å": ["O–Cu 1.86"], "packings_relaxed_with_the_potential": 236, "DFT's_other_packings_above_it_eV_per_molecule": [0.02, 0.14], "notes_on_the_results": {"doubts": ["One of the face's Cu has moved by 1.6 Å under the layer, and the values include that change of the face."]}}], "between_the_densities": {"molecules_per_nm²_with_the_lowest_energy_per_molecule": {"rev-vdW-DF2": 3.23, "r²SCAN+rVV10": 3.23, "optB88-vdW": 3.23, "BEEF-vdW": 3.23}, "one_density_is_within_0.05_eV_of_the_lowest_in_every_method": true, "energy_of_each_added_molecule_eV": {"from 3.23 to 4.84 per nm²": {"rev-vdW-DF2": -2.2, "r²SCAN+rVV10": -2.4, "optB88-vdW": -3.0, "BEEF-vdW": -1.1}}, "note": "An added molecule's energy is a small difference between two layers, which magnifies their errors several times."}, "structure_of_one_layer": {"molecules_per_nm²": 3.23, "cell_Å": [[2.991, -5.181, 0.0], [2.991, 5.181, 0.0], [0.0, 0.0, 54.0]], "atoms_Å": ["O 3.50 1.74 1.00 held", "Cu 0.98 -0.50 2.22 held", "Cu 2.12 2.66 1.72 held", "Cu 1.95 -2.58 1.63 held", "Cu 3.38 0.08 1.69 held", "O 3.50 -1.71 2.11 held", "O 2.84 -4.79 3.47 held", "Cu 3.04 -1.50 3.91 held", "Cu 4.33 1.22 4.16 held", "Cu 1.33 1.23 4.21 held", "Cu 2.77 3.87 4.25 held", "O 2.84 2.11 4.84 held", "O 2.76 -1.35 5.78", "Cu 2.78 2.09 6.67", "Cu 1.28 -0.49 6.54", "Cu 4.24 -0.50 6.53", "Cu 2.76 -3.05 6.55", "O 5.75 0.38 7.22", "O 2.70 2.13 8.51", "Cu 2.69 5.65 9.06", "Cu 4.15 -2.14 8.95", "Cu 4.22 3.03 9.02", "Cu 2.65 0.42 9.21", "O 2.70 -1.34 9.84", "O -0.56 0.54 10.90", "S 0.32 1.19 11.95", "O 1.73 0.91 11.74", "O -0.00 2.62 12.12", "C -0.27 0.38 13.43", "C 0.08 -1.10 13.52", "C -0.59 -1.70 14.76", "C -0.19 -3.14 15.05", "C -0.89 -3.71 16.28", "C -0.54 -5.17 16.57", "C -1.25 -5.73 17.80", "C -0.89 -7.18 18.11", "C -1.62 -7.73 19.34", "C -1.26 -9.18 19.67", "C -1.99 -9.72 20.89", "C -1.63 -11.17 21.22", "C -2.37 -11.71 22.45", "C -2.02 -13.16 22.79", "C -2.76 -13.69 24.02", "C -2.40 -15.13 24.38", "C -3.16 -15.66 25.60", "C -2.80 -17.10 25.95", "H -1.36 0.55 13.41", "H 0.16 0.96 14.27", "H 1.18 -1.23 13.57", "H -0.27 -1.63 12.62", "H -1.69 -1.65 14.62", "H -0.36 -1.08 15.65", "H -0.40 -3.77 14.16", "H 0.91 -3.19 15.20", "H -0.65 -3.09 17.16", "H -1.99 -3.62 16.15", "H -0.78 -5.79 15.69", "H 0.56 -5.26 16.71", "H -2.35 -5.65 17.66", "H -1.02 -5.10 18.68", "H 0.20 -7.26 18.26", "H -1.13 -7.82 17.24", "H -2.71 -7.64 19.20", "H -1.38 -7.09 20.22", "H -1.49 -9.82 18.79", "H -0.17 -9.26 19.82", "H -3.08 -9.64 20.74", "H -1.76 -9.08 21.77", "H -1.86 -11.81 20.35", "H -0.54 -11.26 21.39", "H -3.46 -11.63 22.29", "H -2.15 -11.06 23.32", "H -2.24 -13.81 21.92", "H -0.92 -13.24 22.96", "H -3.85 -13.61 23.85", "H -2.55 -13.03 24.89", "H -1.31 -15.20 24.56", "H -2.61 -15.78 23.51", "H -2.95 -15.00 26.47", "H -4.25 -15.58 25.42", "H -1.72 -17.19 26.18", "H -3.01 -17.78 25.11", "H -3.36 -17.46 26.82", "H 2.77 -1.60 10.82"]}, "run_times": ["rev-vdW-DF2 relaxation of a molecule in VASP, with the learned potential PET-MAD-S choosing the steps, 3 runs (60 atoms): 833 to 1,070 s each on 32 vCPUs (AMD EPYC).", "single points of a molecule in VASP, in rev-vdW-DF2, optB88-vdW, BEEF-vdW (60 atoms): 626 s on 32 vCPUs (AMD EPYC).", "single points of a molecule in VASP, in r²SCAN+rVV10 (60 atoms): 760 s on 32 vCPUs (AMD EPYC).", "search over packings with the learned potential PET-MAD-S and D3, 7 runs (84 to 228 atoms): 1,038 to 4,681 s each on 32 vCPUs (AMD EPYC).", "rev-vdW-DF2 relaxation in VASP, with the learned potential PET-MAD-S choosing the steps, 6 runs (84 to 228 atoms): 554 to 6,881 s each on 32 vCPUs (AMD EPYC).", "rev-vdW-DF2 relaxation in VASP, with the learned potential PET-MAD-S choosing the steps, 4 runs (24 to 48 atoms): 1,265 to 7,505 s each on 16 vCPUs (AMD EPYC).", "single points in VASP, in rev-vdW-DF2, optB88-vdW, BEEF-vdW, 2 runs (84 to 228 atoms): 440 to 2,030 s each on 32 vCPUs (AMD EPYC, Intel Xeon).", "single points in VASP, in r²SCAN+rVV10, 4 runs (24 to 228 atoms): 320 to 2,428 s each on 32 vCPUs (AMD EPYC).", "single points in VASP, in rev-vdW-DF2, with spin, 2 runs (84 to 228 atoms): 602 to 1,863 s each on 32 vCPUs (AMD EPYC).", "single points in VASP, in rev-vdW-DF2, optB88-vdW, BEEF-vdW, 2 runs (24 to 48 atoms): 1,182 to 2,401 s each on 16 vCPUs (AMD EPYC).", "search over packings with the learned potential PET-MAD-S and D3, 7 runs (36 to 84 atoms): 178 to 593 s each on 16 vCPUs (AMD EPYC, Intel Xeon)."]}